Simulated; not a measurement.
{"series": "Single impacts of Ar at 50 eV on Si₀.₅Ge₀.₅(100)-(2×1), with one Cl on each dimer atom, aimed at point 2 of an evenly scattered sequence", "what_changes": "the angle from the normal", "about": "These values are gathered from the members' own records, and the series may have further members that aren't given here. A pair of members is compared in the methods that have both. The methods disagree on it if two put it in opposite orders, each by more than any stated margin, and it's otherwise too close to tell if one is within that margin. Signs are counted likewise. A percentage is null where the mean size is within the margin. Agreement between methods doesn't show that they're right.", "quantities": [{"quantity": "the share of its energy that the projectile takes away, in %", "methods_and_checks": ["Each value is from one trajectory of a neutral atom into a slab at rest, by Born–Oppenheimer dynamics in VASP in the functional that is named. It hasn't been checked against measurements. The periodic cells are small, which can change what leaves and the damage. Such cells were tested against much larger ones with Ar, on a learned potential. Where either cell lost an atom off its top, both lost as many in about 70%. The counts of broken bonds differed by 28% of their mean. Bonds are judged by distance."], "members": [{"member": "0°", "note": "In r²SCAN: The Ar hasn't left by the end, when it's 4.7 Å beneath the host's top, with 0.1 eV of kinetic energy. Nothing leaves within 574 fs. The impact reaches the slab's back, so the slab wasn't relaxed. Its own record lists a doubt.", "r²SCAN": 0.0}, {"member": "30°", "note": "In r²SCAN: The Ar is still trapped at the end, and once relaxed lies 2.7 Å beneath the host's top, 3.12 Å from the nearest Ge. Nothing leaves within 576 fs. Once relaxed, atoms of the slab that have moved by over 1 Å: 3 Ge, 3 Si and 1 Cl (the deepest began 4.0 Å beneath the host's top). The furthest move is 4.71 Å. Bonds between its remaining atoms that are broken: 5 Si–Si, 3 Ge–Ge and 3 Ge–Si. New ones: 9 Ge–Si, 3 Si–Si and 1 Ge–Cl (2.31 to 2.84 Å). Its own record lists a doubt.", "r²SCAN": 0.0}, {"member": "55°", "note": "In r²SCAN: The Ar is reflected, and keeps 11.29 eV (22.6% of its energy). Nothing else leaves within 456 fs. Once relaxed, atoms of the slab that have moved by over 1 Å: 2 Ge (the deepest began 3.9 Å beneath the host's top), of which 1 took a like atom's place. The furthest move is 4.62 Å. Bonds between its remaining atoms that are broken: 5 Ge–Ge and 2 Ge–Si. New ones: 7 Ge–Ge and 5 Ge–Si (2.40 to 2.83 Å). Its own record lists a doubt.", "r²SCAN": 22.6}, {"member": "75°", "note": "In r²SCAN: The Ar is reflected, and keeps 43.10 eV (86.2% of its energy). Nothing else leaves within 596 fs. No bond is left broken or new. Its own record lists a doubt.", "r²SCAN": 86.2}]}, {"quantity": "the projectile's greatest depth beneath the host's highest atom, in Å", "methods_and_checks": ["Each value is from one trajectory of a neutral atom into a slab at rest, by Born–Oppenheimer dynamics in VASP in the functional that is named. It hasn't been checked against measurements."], "members": [{"member": "0°", "note": "Its own record lists a doubt.", "r²SCAN": 5.55}, {"member": "30°", "note": "Its own record lists a doubt.", "r²SCAN": 4.58}, {"member": "55°", "note": "Its own record lists a doubt.", "r²SCAN": 1.52}, {"member": "75°", "note": "Its own record lists a doubt.", "r²SCAN": -2.85}]}, {"quantity": "the greatest kinetic energy of any of the slab's atoms, in eV", "methods_and_checks": ["Each value is from one trajectory of a neutral atom into a slab at rest, by Born–Oppenheimer dynamics in VASP in the functional that is named. It hasn't been checked against measurements."], "members": [{"member": "0°", "note": "Its own record lists a doubt.", "r²SCAN": 15.08}, {"member": "30°", "note": "Its own record lists a doubt.", "r²SCAN": 19.53}, {"member": "55°", "note": "Its own record lists a doubt.", "r²SCAN": 17.95}, {"member": "75°", "note": "Its own record lists a doubt.", "r²SCAN": 3.53}]}, {"quantity": "the potential energy at the step with the greatest force on the projectile, in eV", "methods_and_checks": ["Single points in VASP on structures from one r²SCAN trajectory for each member, counted from the slab at rest and the projectile far away. All the methods share those structures, and what an impact leaves is partly chance, so their agreement doesn't make a jump between members a trend. No such energy has been checked against a measurement."], "members": [{"member": "0°", "note": "Its own record lists a doubt.", "r²SCAN": 28.07, "r²SCAN+rVV10": 27.78, "PBEsol": 26.11, "RPBE": 28.53}, {"member": "30°", "note": "Its own record lists a doubt.", "r²SCAN": 23.48, "r²SCAN+rVV10": 23.24, "PBEsol": 22.18, "RPBE": 24.22}, {"member": "55°", "note": "Its own record lists a doubt.", "r²SCAN": 30.36, "r²SCAN+rVV10": 30.07, "PBEsol": 28.55, "RPBE": 30.95}, {"member": "75°", "note": "Its own record lists a doubt.", "r²SCAN": 7.02, "r²SCAN+rVV10": 6.88, "PBEsol": 6.34, "RPBE": 7.43}], "agreement": {"margin": 0.2, "all methods": {"on_each_member's_sign": {"agree": 4, "disagree": 0}, "on_each_pair's_order": {"agree": 6, "disagree": 0}}, "r²SCAN+rVV10 against r²SCAN": {"on_each_member's_sign": {"agree": 4, "disagree": 0}, "on_each_pair's_order": {"agree": 6, "disagree": 0}, "mean_difference": -0.24, "mean_absolute_difference_as_percent_of_the_mean_size": 1.1, "mean_absolute_difference_in_changes_between_members_as_percent_of_their_mean_size": 0.7}, "PBEsol against r²SCAN": {"on_each_member's_sign": {"agree": 4, "disagree": 0}, "on_each_pair's_order": {"agree": 6, "disagree": 0}, "mean_difference": -1.44, "mean_absolute_difference_as_percent_of_the_mean_size": 6.5, "mean_absolute_difference_in_changes_between_members_as_percent_of_their_mean_size": 5.8}, "RPBE against r²SCAN": {"on_each_member's_sign": {"agree": 4, "disagree": 0}, "on_each_pair's_order": {"agree": 6, "disagree": 0}, "mean_difference": 0.55, "mean_absolute_difference_as_percent_of_the_mean_size": 2.5, "mean_absolute_difference_in_changes_between_members_as_percent_of_their_mean_size": 1.5}}}, {"quantity": "the lasting energy of the relaxed slab and of all that left it, in eV", "methods_and_checks": ["Single points in VASP on structures from one r²SCAN trajectory for each member, counted from the slab at rest and the projectile far away. All the methods share those structures, and what an impact leaves is partly chance, so their agreement doesn't make a jump between members a trend. No such energy has been checked against a measurement. The periodic cells are small, which can change what leaves and the damage. Such cells were tested against much larger ones with Ar, on a learned potential. Where either cell lost an atom off its top, both lost as many in about 70%. The counts of broken bonds differed by 28% of their mean. Bonds are judged by distance."], "members": [{"member": "0°", "note": "The impact reaches the slab's back, so the slab wasn't relaxed. Its own record lists a doubt."}, {"member": "30°", "note": "One k-point couples the damage to its periodic images, so each method's value includes +0.85 eV, by which a shifted 2×2 mesh changes r²SCAN's on the same structures. Its own record lists a doubt.", "r²SCAN": 13.44, "r²SCAN+rVV10": 13.22, "PBEsol": 11.69, "RPBE": 12.32}, {"member": "55°", "note": "One k-point couples the damage to its periodic images, so each method's value includes +0.27 eV, by which a shifted 2×2 mesh changes r²SCAN's on the same structures. Its own record lists a doubt.", "r²SCAN": 7.48, "r²SCAN+rVV10": 7.43, "PBEsol": 6.36, "RPBE": 6.51}, {"member": "75°", "note": "No bond is left broken or new. Its own record lists a doubt."}], "agreement": {"margin": 0.3, "all methods": {"on_each_member's_sign": {"agree": 2, "disagree": 0}, "on_each_pair's_order": {"agree": 1, "disagree": 0}}, "r²SCAN+rVV10 against r²SCAN": {"on_each_member's_sign": {"agree": 2, "disagree": 0}, "on_each_pair's_order": {"agree": 1, "disagree": 0}, "mean_difference": -0.135, "mean_absolute_difference_as_percent_of_the_mean_size": 1.3, "mean_absolute_difference_in_changes_between_members_as_percent_of_their_mean_size": 2.9}, "PBEsol against r²SCAN": {"on_each_member's_sign": {"agree": 2, "disagree": 0}, "on_each_pair's_order": {"agree": 1, "disagree": 0}, "mean_difference": -1.44, "mean_absolute_difference_as_percent_of_the_mean_size": 13.7, "mean_absolute_difference_in_changes_between_members_as_percent_of_their_mean_size": 10.6}, "RPBE against r²SCAN": {"on_each_member's_sign": {"agree": 2, "disagree": 0}, "on_each_pair's_order": {"agree": 1, "disagree": 0}, "mean_difference": -1.04, "mean_absolute_difference_as_percent_of_the_mean_size": 10.0, "mean_absolute_difference_in_changes_between_members_as_percent_of_their_mean_size": 2.5}}}]}